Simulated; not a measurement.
{"formula": "MnSb4", "space_group": "C2/m", "property": "altermagnetism and spin splitting", "method": {"name": "r²SCAN+rVV10", "program": "dft", "known_error": "Its classing of a given order agreed with a second analysis for all 137 antiferromagnets in our tests, so it is as sure as the calculated order and structure."}, "notes": ["The values leave out spin–orbit coupling.", "The remaining notes are on the crystal's structure and ground state.", "r²SCAN+rVV10 can give a metal moments that are too large, or that the real one lacks, and can choose the wrong order."], "structure": {"cell": {"a": 12.23, "b": 4.232, "c": 5.786, "beta": 107.82}, "sites": [["Mn", "2a", 0, 0, 0], ["Sb", "4i", 0.2209, 0, 0.3187], ["Sb", "4i", 0.4412, 0, 0.2385]], "relaxed_in": "r²SCAN+rVV10", "starting_structure": "a guess, made by putting other elements into another crystal's structure, and relaxing or resizing it with learned potentials"}, "values": {"is_altermagnet": false, "largest_spin_moment_within_a_sphere_μB": 3.82}, "ground_state": {"method": "r²SCAN+rVV10", "program": "dft", "energy_above_hull_meV_per_atom": 94, "magnetic_order": "antiferromagnetic"}, "notes_on_the_results": {"notes": ["In the calculated order, spins are parallel out to 4.23 Å, and opposed in all of the Mn–Mn pairs at 5.79 Å and in all at 6.47 Å. The real crystal's pattern can be another.", "It isn't an altermagnet, since a translation takes one spin's atoms to the other's, which makes the two spins' bands the same at every k-point. None of the orders that were searched is one."]}}